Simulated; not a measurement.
{"formula": "AuTi2S4", "space_group": "Fd-3m", "property": "plasma frequency and Fermi velocity", "method": {"name": "r²SCAN", "program": "The DFT code and BoltzTraP2 26.3.1", "known_error": "In our tests on 28 metals, its plasma frequencies missed the measured ones by 13% in the median and were mostly too high, most of all in the magnets Fe and FeSn, at 1.7 and 2.6 times the measured."}, "notes": ["BoltzTraP2 interpolated the bands from 195 irreducible k-points. The sums over the Fermi surface are at 300 K, without spin–orbit coupling. The plasma frequency is Drude's, unscreened. All electrons are taken to have one mean free path λ, which isn't calculated. Correlations that make electrons heavier are left out.", "These are the figures of the magnetic order that is given, and can change much with that order.", "The remaining notes are on the crystal's structure and ground state.", "Without a U, r²SCAN can turn an insulating sulfide or selenide with moments into a metal, as r²SCAN did GaV₄S₈ in our tests, though most such metals had no gap in HSE06 either."], "caution": "The crystal's structure or ground state is in some doubt; see the notes after the results.", "values": {"plasma_frequency_eV": 1.98, "rms_fermi_velocity_1e5_m_per_s": 2.74, "resistivity_times_mean_free_path_1e-16_ohm_m2": 35.9, "spin_polarisation_of_current_percent": 64}, "structure": {"origin_choice": 2, "cell": {"a": 10.26}, "sites": [["Au", "8a", 0.125, 0.125, 0.125], ["Ti", "16d", 0.5, 0.5, 0.5], ["S", "32e", 0.2607, 0.2607, 0.2607]], "relaxed_in": "r²SCAN", "starting_structure": "a guess, made by putting other elements into another crystal's structure, and relaxing or resizing it with learned potentials"}, "ground_state": {"method": "r²SCAN", "program": "dft", "energy_above_hull_meV_per_atom": 88, "magnetic_order": "ferromagnetic"}, "notes_on_the_results": {"notes": ["The mean plasma frequency is 1.79 eV for the majority spin and 0.84 eV for the minority spin, which add in squares. In these sums the two spins have 0.32 and 0.06 states per eV and atom, with root-mean-square velocities of 2.71 and 2.91 × 10⁵ m/s. With one relaxation time, the current's spin polarisation is 64%, in favour of the majority spin.", "The remaining notes are on the crystal's structure and ground state.", "DFT often gives a metal weak moments that the real one lacks, so this one's may not be real."]}, "run_times": {"this_property": ["r²SCAN single point with band energies, 7 runs (14 atoms, 8×8×8 k-mesh, spin-polarised): from 9 s (bands at 20 k-points) to 38 s (bands at 320 k-points) on 16 vCPUs (AMD EPYC), summing to 2.5 min.", "BoltzTraP2, band interpolation and Boltzmann transport, 4 runs (14 atoms, 11 bands): from 4 s (20 irreducible k-points) to 5 s (195 irreducible k-points) on 4 vCPUs (Intel Xeon), summing to 17 s.", "Together these used 41 vCPU-minutes."]}}